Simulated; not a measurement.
{"formula": "RaY2Si3O10", "space_group": "P2_1/m", "property": "Bader charges", "method": {"name": "r²SCAN, with Bader's analysis of the density", "program": "our DFT code", "known_error": "In our tests on over 100 crystals, our DFT code's and VASP's mean charges of an element differed by 0.01 e in the median, and by about 0.3 e at most, in perchlorates, where our DFT code's match a calculation with all the electrons."}, "notes": ["Sites are numbered by element in the order of the structure's list, and are given only where an element's atoms differ by 0.05 e or more.", "A Bader charge is not an oxidation state: in a salt it's usually smaller, and in an alloy it also counts how the atoms share the space.", "Our own script averages the atoms' charges, and gives any maximum of the density on a bond between two like atoms of a non-metal or metalloid to those atoms.", "The values leave out spin–orbit coupling.", "The remaining notes are on the crystal's structure and ground state.", "Nearly all the compounds of Ra from which the hull is built are copies of like elements' compounds, so a missing competing phase is likelier than usual.", "The gap in r²SCAN is typically 20 to 30% too narrow, by our tests."], "values": {"mean_charges_e": {"Ra": 1.7, "Y": 2.31, "Si": 3.32, "O": -1.63}, "charges_of_unlike_sites_e": {"O1": -1.61, "O2": -1.61, "O3": -1.61, "O4": -1.61, "O5": -1.6, "O6": -1.71}, "mean_basin_volumes_Å3": {"Ra": 28.1, "Y": 12.7, "Si": 2.8, "O": 15.9}}, "structure": {"cell": {"a": 5.417, "b": 12.349, "c": 6.899, "beta": 106.95}, "sites": [["Ra", "2e", 0.2397, 0.25, 0.4702], ["Y", "4f", 0.1531, 0.5995, 0.1845], ["Si", "2e", 0.4223, 0.25, 0.0047], ["Si", "4f", 0.3063, 0.5619, 0.7186], ["O", "2e", 0.1272, 0.25, 0.8601], ["O", "2e", 0.6334, 0.25, 0.8812], ["O", "4f", 0.0982, 0.5518, 0.8497], ["O", "4f", 0.1723, 0.6212, 0.5054], ["O", "4f", 0.4384, 0.0525, 0.7006], ["O", "4f", 0.4561, 0.1439, 0.1527]], "relaxed_in": "r²SCAN", "starting_structure": "a guess, made by putting other elements into another crystal's structure, with its cell estimated from like compounds, by learned potentials and a fit to DFT's volumes"}, "ground_state": {"method": "r²SCAN", "program": "our DFT code", "energy_above_hull_meV_per_atom": 0, "magnetic_order": "none"}, "run_times": {"this_property": ["Our DFT code, r²SCAN single point with Bader charges (32 atoms, 105 k-points): 40 s on 16 vCPUs (Intel Xeon)."]}}